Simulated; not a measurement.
{"material": "I4/m Hf₅Te₄(100) on Pm-3m LaAlO₃(110)", "family": "metals on semiconductors and insulators", "design": {"substrate": "LaAlO3 Pm-3m", "film": "Hf5Te4", "fit": 1}, "method": "One abrupt interface between two stoichiometric slabs in vacuum, at 0 K, with the film strained to the substrate. Indices are on the axes of each space group's standard setting. Each crystal was relaxed beforehand in r²SCAN+rVV10 in VASP. The learned potential PET-MAD ranked its faces and endings, and with D3 chose the arrangement, and but for magnetic metals and some other magnets set the film's thinning and inner displacements and each slab's far face, which DFT holds as they are. r²SCAN+rVV10 in our DFT code (PAW, 480 eV, dipole correction) relaxed up to 6 Å on each side of the interface, and the same atoms of each slab alone, for up to three pairs of endings. The values are those of the pair with the highest work of separation less the cost of its two cuts, which is the potential's less what the bare slabs gain in DFT. Band edges are those of the unstrained bulk crystals in HSE06, plus any spin–orbit shift from r²SCAN in VASP, lined up by the atoms' potentials in each slab's middle, and followed to the interface along any field there.", "check_against_measurements": {"summary": "The barriers were compared with published measurements on 249 pairs, whatever face was measured and with a pair's two barriers related by its measured gap, and were 0.45 eV off for electrons and 0.53 for holes (root mean square), with the largest misses on wide gaps. Their differences between two substrates under one metal beat predicting none, though for electrons only narrowly without the gaps of over 5 eV, but those between two metals on one substrate didn't: they were 0.44 eV off against 0.38, though 70% of those measured at 0.2 eV or more had the right sign. The works were compared with those of 62 pairs, mostly from liquid drops on ceramics or glass and then raised by 28% (the median by which the solid metals' calculated surface energies exceed their liquids' measured surface tensions), and were 0.76 J/m² too high on average, most of all on nitrides, SiC and diamond, and their differences were worse than predicting none (1.04 against 0.54 J/m²). The dipole is unchecked. Where two metals' barriers were calculated to differ by 0.65 eV or more, the measured difference was typically a third of that, so a ranking of metals is the calculation's, and may not hold in real contacts. The 25 electron barriers that were calculated at 0.6 eV or less, with 1.5 eV or more for holes, were 0.5 eV too low on average. About a fifth of the library was added after this comparison: most of its magnets, ordered alloys and semimetals, every crystal of over 24 atoms, and those with Pr, Nd or a noble gas. Eleven electron barriers with those metals, seven of them Cr's, were then 0.77 eV off, or 0.43 without Cr on BN, which was 2.2 eV too low. Three more were stopped unfinished.", "properties": {"electron barrier": {"bar": "missed, with an error in a change of substrate of 0.63 eV, against a bar of 0.40 and 1.31 for predicting no change", "least_change_taken_as_resolved": "0.65 eV"}, "hole barrier": {"bar": "missed, with an error in a change of substrate of 0.80 eV, against a bar of 0.40 and 1.71 for predicting no change", "least_change_taken_as_resolved": "0.8 eV"}}, "failed": {"a barrier's change between two metals on one substrate": "an error of 0.44 eV, against a bar of 0.40 and 0.38 for predicting no change", "work of separation": "an error in a change of 1.04 J/m², against a bar of 0.45 and 0.54 for predicting no change"}}, "known_limit": "Against measurements of liquid metals on crystals with a gap, this method's works of separation did worse than predicting no change. They are those of ideal, clean faces, and can be many times the measured ones, above all on diamond, SiC and nitrides.", "warnings": ["Nothing tests how far the two crystals would react in time, or whether this interface could be grown. Other faces, endings or oxygen contents can give very different values."], "caution": "Some of these results are doubtful; see the notes after them.", "substrate": {"formula": "LaAlO3", "space_group": "Pm-3m", "lattice_lengths_A": [3.775, 3.775, 3.775], "face": "(110)", "cells_in_the_ending": 1, "outer_planes_before_relaxing": "O, LaAlO at 1.3 Å, O₂ at 2.7 Å (the cut goes through a plane of O₂, and leaves it partly filled, with O)", "on_the_relaxed_bare_face": "each element's outermost atom lies at a depth of 0.0 Å for O, 0.9 Å for La and 1.1 Å for Al", "hse06_gap_eV": 4.87, "r2scan_rvv10_gap_without_spin_orbit_coupling_eV": 4.0, "spin_orbit_coupling_included": true, "bare_ionisation_energy_eV": 7.39, "bare_electron_affinity_eV": 2.53}, "film": {"formula": "Hf5Te4", "space_group": "I4/m", "lattice_lengths_A": [10.664, 10.664, 3.773], "face": "(100)", "cells_in_the_ending": 1, "outer_planes_before_relaxing": "Te, Hf at 1.0 Å, Hf at 1.6 Å, Te at 2.5 Å", "on_the_relaxed_bare_face": "each element's outermost atom lies at a depth of 0.0 Å for Te and 1.2 Å for Hf", "note": "The lattice lengths are the unstrained crystal's, and the bare levels the strained film's.", "bare_work_function_eV": 3.4}, "fit": "1 cell of Hf₅Te₄(100) on 2 of LaAlO₃(110), with [001] along [001], in 40.3 Å² and 97 atoms; the film is strained by +0.1% and +0.0% in the plane and −0.2% along its normal", "values": {"electron_barrier_eV": 0.02, "hole_barrier_eV": 4.84, "work_of_separation_J_per_m2": 0.85, "shortest_distance_across_A": 2.1, "interface_dipole_eV": 0.85}, "standard_errors": {"electron_barrier_eV": 0.2, "hole_barrier_eV": 0.2, "interface_dipole_eV": 0.2}, "definitions": {"electron_barrier_eV": "The substrate's conduction edge less the Fermi level.", "hole_barrier_eV": "The Fermi level less the substrate's valence edge.", "work_of_separation_J_per_m2": "The energy to part the interface into two relaxed slabs, with the film still strained.", "shortest_distance_across_A": "The shortest distance between an atom of the substrate and one of the film.", "interface_dipole_eV": "How far joining raises the film's levels against the substrate's, from where a common vacuum level puts them.", "standard_errors": "Rough allowances for tied endings, a field in a slab, charge in r²SCAN's bands or a semimetal's gap on the k-mesh. They aren't statistical, and leave out the method's own error."}, "search": ["the learned potential PET-MAD, with D3's dispersion, relaxed 32 placings, and has a work of separation of 1.12 J/m² for this one", "LaAlO₃ ends, before relaxing and in one cell of its face, in O, LaAlO at 1.3 Å, O₂ at 2.7 Å (the cut goes through a plane of O₂, and leaves it partly filled, with O)", "Hf₅Te₄ ends, before relaxing and in one cell of its face, in Te, Hf at 1.0 Å, Hf at 1.6 Å, Te at 2.5 Å"], "other_endings": [], "bonding": "shortest distance across 2.10 Å (Hf–O, the film's atom first); contacts within 1.17 times their covalent radii and 0.7 Å of both atoms' shortest: Hf–O 5.0 per nm² at 2.10–2.22 Å, Te–La 2.5 per nm² at 3.07 Å", "structure": {"cell_A": [[3.775, 0.0, 0.0], [0.0, 10.677, 0.0], [0.0, 0.0, 50.4]], "symbols": "O La Al O O O La Al O O O La Al O O O La Al O O O La Al O O O La Al O O O La Al O O O La Al O O O La Al O O O La Al O O O La Al O O O La Al O O O La Al O O O La Al O O Te Hf Hf Te Hf Te Hf Hf Te Te Hf Hf Te Hf Te Hf Hf Te Te Hf Hf Te Hf Te Hf Hf Te", "substrate_atoms": 70, "positions_from_the_learned_potential_A": [[1.89, 4.32, 7.29], [0.0, 5.28, 8.25], [1.89, 2.82, 8.36], [0.0, 2.53, 8.19], [1.89, 1.28, 9.5], [1.89, 3.9, 9.82], [3.77, 2.65, 11.0], [1.89, 5.34, 10.97], [0.0, 5.36, 10.97], [1.89, 4.06, 12.38], [1.89, 1.38, 12.27], [0.0, 0.0, 13.65], [1.89, 2.67, 13.65], [0.0, 2.67, 13.65], [1.89, 1.33, 14.99], [1.89, 4.0, 14.99], [0.0, 2.67, 16.32], [1.89, 0.0, 16.32], [0.0, 0.0, 16.32], [1.89, 4.0, 17.65], [1.89, 1.33, 17.65], [0.0, 0.0, 18.99], [1.89, 2.67, 18.99], [0.0, 2.67, 18.99], [1.89, 1.38, 20.42], [1.89, 4.02, 20.32], [3.77, 2.64, 21.6], [1.89, 0.01, 21.7], [3.77, 0.04, 21.71], [1.89, 3.9, 22.93], [1.89, 1.2, 23.26], [0.0, 10.53, 24.41], [1.89, 2.71, 24.31], [0.0, 2.53, 24.43], [1.89, 4.08, 25.56], [1.89, 9.66, 7.29], [0.0, 10.61, 8.25], [1.89, 8.16, 8.36], [0.0, 7.87, 8.19], [1.89, 6.62, 9.5], [1.89, 9.23, 9.82], [3.77, 7.99, 11.0], [1.89, 0.0, 10.97], [0.0, 0.02, 10.97], [1.89, 9.4, 12.38], [1.89, 6.72, 12.27], [0.0, 5.34, 13.65], [1.89, 8.01, 13.65], [0.0, 8.01, 13.65], [1.89, 6.67, 14.99], [1.89, 9.34, 14.99], [0.0, 8.01, 16.32], [1.89, 5.34, 16.32], [0.0, 5.34, 16.32], [1.89, 9.34, 17.65], [1.89, 6.67, 17.65], [0.0, 5.34, 18.99], [1.89, 8.01, 18.99], [0.0, 8.01, 18.99], [1.89, 6.71, 20.41], [1.89, 9.37, 20.33], [3.77, 8.04, 21.6], [1.89, 5.33, 21.66], [3.77, 5.33, 21.69], [1.89, 9.32, 22.93], [1.89, 6.54, 23.19], [0.0, 5.16, 24.23], [1.89, 8.07, 24.24], [0.0, 8.05, 24.12], [1.89, 9.37, 25.62], [3.77, 6.0, 43.11], [1.88, 7.8, 41.86], [1.88, 4.77, 41.28], [3.77, 9.62, 40.65], [3.77, 6.58, 39.97], [3.77, 3.47, 39.53], [1.88, 8.64, 38.62], [1.88, 5.14, 38.01], [1.89, 0.71, 37.73], [3.77, 7.12, 36.98], [3.77, 2.65, 36.73], [0.0, 9.9, 36.12], [1.88, 4.28, 35.25], [1.88, 1.25, 34.71], [1.88, 8.9, 34.16], [3.77, 3.27, 33.29], [3.77, 10.54, 32.69], [3.77, 6.06, 32.43], [1.88, 1.78, 31.69], [1.89, 8.07, 31.37], [1.89, 4.55, 30.85], [3.77, 9.71, 29.77], [3.77, 6.58, 29.51], [0.0, 3.42, 28.89], [1.89, 8.75, 27.76], [1.89, 4.96, 27.43], [3.77, 6.94, 26.71]], "relaxed_positions_A": [[1.89, 4.32, 7.29], [0.0, 5.28, 8.25], [1.89, 2.82, 8.36], [0.0, 2.53, 8.19], [1.89, 1.28, 9.5], [1.89, 3.9, 9.82], [3.77, 2.65, 11.0], [1.89, 5.34, 10.97], [0.0, 5.36, 10.97], [1.89, 4.06, 12.38], [1.89, 1.38, 12.27], [0.0, 0.0, 13.65], [1.89, 2.67, 13.65], [0.0, 2.67, 13.65], [1.89, 1.33, 14.99], [1.89, 4.0, 14.99], [0.0, 2.67, 16.32], [1.89, 0.0, 16.32], [0.0, 0.0, 16.32], [1.89, 4.0, 17.65], [1.89, 1.33, 17.65], [0.0, 0.0, 18.99], [1.89, 2.67, 18.99], [0.0, 2.67, 18.99], [1.89, 1.39, 20.4], [1.89, 4.04, 20.28], [3.77, 2.63, 21.66], [1.89, 0.0, 21.7], [3.77, 0.05, 21.67], [1.89, 3.91, 22.89], [1.89, 1.23, 23.22], [-0.0, 10.58, 24.46], [1.89, 2.76, 24.31], [-0.0, 2.57, 24.37], [1.89, 4.13, 25.53], [1.89, 9.66, 7.29], [0.0, 10.61, 8.25], [1.89, 8.16, 8.36], [0.0, 7.87, 8.19], [1.89, 6.62, 9.5], [1.89, 9.23, 9.82], [3.77, 7.99, 11.0], [1.89, 0.0, 10.97], [0.0, 0.02, 10.97], [1.89, 9.4, 12.38], [1.89, 6.72, 12.27], [0.0, 5.34, 13.65], [1.89, 8.01, 13.65], [0.0, 8.01, 13.65], [1.89, 6.67, 14.99], [1.89, 9.34, 14.99], [0.0, 8.01, 16.32], [1.89, 5.34, 16.32], [0.0, 5.34, 16.32], [1.89, 9.34, 17.65], [1.89, 6.67, 17.65], [0.0, 5.34, 18.99], [1.89, 8.01, 18.99], [0.0, 8.01, 18.99], [1.89, 6.71, 20.36], [1.89, 9.39, 20.29], [3.77, 8.02, 21.64], [1.89, 5.33, 21.64], [3.77, 5.34, 21.64], [1.89, 9.3, 22.9], [1.89, 6.58, 23.11], [-0.0, 5.23, 24.27], [1.89, 8.09, 24.24], [-0.0, 8.04, 24.12], [1.89, 9.44, 25.56], [3.77, 5.93, 43.1], [1.88, 7.72, 41.86], [1.88, 4.69, 41.28], [3.77, 9.54, 40.64], [3.77, 6.5, 39.96], [3.77, 3.39, 39.53], [1.88, 8.56, 38.61], [1.88, 5.06, 38.01], [1.89, 0.63, 37.73], [3.77, 7.04, 36.97], [3.77, 2.57, 36.72], [0.0, 9.83, 36.12], [1.89, 4.2, 35.25], [1.89, 1.17, 34.7], [1.89, 8.82, 34.16], [3.77, 3.19, 33.28], [3.77, 10.46, 32.68], [3.78, 5.98, 32.43], [1.88, 1.71, 31.68], [1.89, 7.98, 31.37], [1.89, 4.45, 30.84], [3.77, 9.61, 29.81], [3.77, 6.53, 29.51], [-0.0, 3.35, 28.83], [1.89, 8.88, 27.7], [1.89, 5.02, 27.44], [3.77, 7.02, 26.77]], "largest_force_eV_per_A": 0.071}, "notes_on_the_results": {"warnings": ["LaAlO₃'s bare levels, and so the dipole, are those of its partly filled plane, and may be far from a real surface's. So may the line-up, where the crystals hardly bond.", "The Fermi level has reached r²SCAN's own conduction band, whose carriers hold it back, so the barriers are less sure. The edges are read just behind the relaxed atoms."]}, "run_times": ["structure search with the learned potential PET-MAD and D3 (97 atoms): 192 s on 16 vCPUs (AMD EPYC).", "r²SCAN+rVV10 potentials and edges of a bulk crystal in our DFT code (5 atoms): 4 s on 16 vCPUs (AMD EPYC).", "HSE06 band edges of a bulk crystal in our DFT code (5 atoms): 5 s on 16 vCPUs (AMD EPYC).", "r²SCAN+rVV10 relaxation of a slab in our DFT code, 3 runs (27 to 97 atoms): 47 to 409 s each on 16 vCPUs (Intel Xeon).", "r²SCAN+rVV10 single point of a slab in our DFT code, 3 runs (27 to 97 atoms): 71 to 475 s each on 16 vCPUs (Intel Xeon)."]}